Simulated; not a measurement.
{"series": "Wet etching by H₂PO₄⁻, with 3 further water molecules: Si–NHSiH₃, with NH₂ or F on the centre", "what_changes": "the number of F groups on the centre", "about": "These values are gathered from the members' own records, and the series may have further members that aren't given here. A pair of members is compared in the methods that have both. The methods disagree on it if two put it in opposite orders, each by more than any stated margin, and it's otherwise too close to tell if one is within that margin. Signs are counted likewise. A percentage is null where the mean size is within the margin. Agreement between methods doesn't show that they're right.", "quantities": [{"quantity": "the free-energy barrier at 25 °C, in kJ/mol, as the largest rise from the separate reactants, their complex or an intermediate", "methods_and_checks": ["Each cluster is a free molecule, whose name gives the bond that breaks after a dash, or as atoms 1 and 2 of its SMILES, and one step's rate isn't a film's etch rate. The functionals' values are def2-TZVPD single points by PySCF 2.15.1, in SMD water unless another continuum is named, on B3LYP-D4's structures, which a learned potential proposed, and with B3LYP-D4's vibrations. Any CCSD(T) is Psi4 1.11's DLPNO, with MP2's correction to the basis limit and ωB97M-V's solvation. The separate reactants are the cluster alone, and the etchant with its waters, each at 1 mol/L but for water, which is pure. Every method's barrier is along the path whose top is the lowest found by ωB97M-V, though it may start from a minimum beside that path, and every method's highest free energy is on that same path, which needn't be the lowest by the other methods. These calculations missed their check against measurements. ωB97M-V's barriers are 13 kJ/mol (17%) off on average for molecules in water, and order 49 of 53 clearly different pairs rightly, but its differences are about as far off as the measured ones are large. Against films' etch rates it's 27 kJ/mol (30%) off for Si, Ge and their compounds, and 44 (54%) too low for metals' oxides. It orders only 24 of 35 clear pairs of films rightly, and wrongly makes nitride faster than silica in dilute HF, and Ge slower than Si in H₂O₂."]}, {"quantity": "the path's highest free energy above the separate reactants at 25 °C, in kJ/mol", "methods_and_checks": ["Each cluster is a free molecule, whose name gives the bond that breaks after a dash, or as atoms 1 and 2 of its SMILES, and one step's rate isn't a film's etch rate. The functionals' values are def2-TZVPD single points by PySCF 2.15.1, in SMD water unless another continuum is named, on B3LYP-D4's structures, which a learned potential proposed, and with B3LYP-D4's vibrations. Any CCSD(T) is Psi4 1.11's DLPNO, with MP2's correction to the basis limit and ωB97M-V's solvation. The separate reactants are the cluster alone, and the etchant with its waters, each at 1 mol/L but for water, which is pure. Every method's barrier is along the path whose top is the lowest found by ωB97M-V, though it may start from a minimum beside that path, and every method's highest free energy is on that same path, which needn't be the lowest by the other methods. These calculations missed their check against measurements. ωB97M-V's barriers are 13 kJ/mol (17%) off on average for molecules in water, and order 49 of 53 clearly different pairs rightly, but its differences are about as far off as the measured ones are large. Against films' etch rates it's 27 kJ/mol (30%) off for Si, Ge and their compounds, and 44 (54%) too low for metals' oxides. It orders only 24 of 35 clear pairs of films rightly, and wrongly makes nitride faster than silica in dilute HF, and Ge slower than Si in H₂O₂."], "members": [{"member": "Si(NH₂)₃–NHSiH₃", "ωB97M-V": 29.6, "PBE0-D3(BJ)": 28.6, "r²SCAN-D4": 25.6, "LC-ωPBE-D3(BJ)": 24.2}, {"member": "Si(NH₂)F₂–NHSiH₃", "ωB97M-V": 31.4, "LC-ωPBE-D3(BJ)": 31.0, "ωB97M-V in C-PCM": 31.3}, {"member": "SiF₃–NHSiH₃", "ωB97M-V": 22.8, "PBE0-D3(BJ)": 22.0, "r²SCAN-D4": 20.7, "LC-ωPBE-D3(BJ)": 22.8, "ωB97M-V in C-PCM": 26.5}]}]}